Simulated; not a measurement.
{"property": "nucleation of a metal on a surface: a small cluster, flat against heaped", "metal": "Fe", "atoms": 5, "substrate": "bare monoclinic HfO₂(-111)", "series": ["Fe clusters on bare monoclinic HfO₂(-111), by the number of atoms", "Clusters of 5 atoms on bare monoclinic HfO₂(-111), by the metal", "Clusters of 5 Fe atoms, by the substrate"], "slab": "The slab was cut from the bulk crystal, with 3 trilayers, of which the lowest is held. Its back is bare and relaxed. Its cell has 108 atoms.", "method": "Plane-wave PAW DFT, with a dipole correction, a 2×2 k-mesh and 0.03 eV of Gaussian smearing, from which the energies are extrapolated to none. r²SCAN+rVV10 (cutoff 570 eV) chose the structures. PBEsol (510 eV) and rev-vdW-DF2 (510 eV) relaxed those again wherever they give a value, with no wider search. All are on r²SCAN+rVV10's lattice. In the DFT code each final energy had a search for lower electronic states with collinear spins, which doesn't try every magnetic order. There is no spin–orbit, zero-point or thermal term, and no vibrations were calculated. The free atom is in each method's lowest state, which needn't be the real atom's.", "search": "The learned potentials PET-MAD-S v1.6.0 and PET-OMat-S v1.0.0 (with D3) and a third one relaxed 490 random, grown and altered starts, and any that split or came within 4.3 Å of its periodic image was dropped. r²SCAN+rVV10 at 450 eV on a 1×1 k-mesh shifted off Γ began to relax 24 of their low structures, and went on with 8, of which 2 had the full settings. A potential also chose some of the relaxations' steps, but every structure here ends on DFT's own forces (at most 0.06 eV/Å, or 0.08 in the other relaxed methods).", "definitions": "A cluster is heaped if an atom sits on top of others, or stands over 1.2 Å above one and clearly further from the slab, so an upright one counts. Any other is called flat, and can be tilted, puckered or even three-dimensional. Either may be a saddle. One under which a bond of the slab has parted counts apart, as reacted. Reactions, alloying and defects weren't searched for. But for their difference, the energies are of the lower of flat and heaped, and a positive binding is a gain.", "known_errors": "This method missed our own marks against measurements. In r²SCAN+rVV10, dimers' binding on metals had a median error of 47% (0.09 eV; always guessing the measured median gives 34%), too strong in 6 of 14, with the right sign in 10 of 11 changes over 0.1 eV. Lone atoms' binding, nearly all on metals, had a median error of 26% (0.53 eV; always guessing the measured median gives 15%), too strong in 21 of 26, with the right sign in 48 of 62 changes over 0.1 eV. Whether the flat cluster of six is the lower gave the observed wetting in 50 of 59 pairs, and wrongly said 'wets' in 9 and 'does not wet' in 0, while guessing that metals alone are wetted gets 50. No nitride, silica or passivated face was among these. A search of twice the effort from another seed, on 25 random pairs of this sort, ended over 0.1 eV lower for 8 of 129 structures and as much higher for 1 (by at most 1.2 eV, or 11% of that one's binding against free atoms). It found 6 forms that the first hadn't, and missed 3. With a denser mesh (and a metal one layer thicker) or a wider sheet, the binding per atom of 12 clusters of four against free atoms moved by at most 0.09 eV (2%). Heaped less flat moved by at most 0.11 eV (10% of its mean size), but for one case whose new search missed the lowest heap, by 2.0 eV.", "doubts": ["Some of these results are doubtful; see the notes after them."], "note": "Its flat form's atoms differ in height by 1.0 Å, so that form isn't a level layer.", "energies_eV": {"heaped less flat, for the whole cluster (positive if flat is lower)": {"r²SCAN+rVV10": -0.28, "PBEsol": -0.6, "rev-vdW-DF2": -0.6}, "binding per atom, against lone adatoms": {"r²SCAN+rVV10": 1.12, "PBEsol": 1.7, "rev-vdW-DF2": 1.54}, "binding of the last atom, against a lone adatom": {"r²SCAN+rVV10": 1.75, "PBEsol": 2.36, "rev-vdW-DF2": 2.15}, "energy per atom over the bulk metal": {"r²SCAN+rVV10": 1.71, "PBEsol": 1.85, "rev-vdW-DF2": 1.72}, "binding per atom, against free atoms": {"r²SCAN+rVV10": 3.17, "PBEsol": 3.8, "rev-vdW-DF2": 3.31}, "binding against two clusters, of 3 and 2 atoms": {"r²SCAN+rVV10": 2.11, "PBEsol": 2.76, "rev-vdW-DF2": 2.52}}, "agreement_on_the_sign": {"heaped less flat, for the whole cluster (positive if flat is lower)": "all 3 methods agree", "binding per atom, against lone adatoms": "all 3 methods agree"}, "structures_in_r²SCAN+rVV10": {"surface_cell_ang": [[11.87, 0.0], [-4.94, 11.03]], "flat": {"shape": "three-dimensional", "raised_atoms": 0, "distances_between_neighbours_ang": [2.24, 2.36, 2.37, 2.38, 2.38, 2.47, 2.5], "each_atom's_nearest_in_the_slab_ang": ["O 1.95, O 2.12", "Hf 2.95", "O 2.14", "O 1.94", "O 1.98"], "heights_over_the_clean_slab's_highest_atom_but_H_ang": [0.63, 1.68, 1.12, 0.91, 1.16], "largest_move_of_a_slab_atom_but_H_ang": 0.36, "bader_charge_e": 0.68, "atoms'_Hirshfeld_moments_muB": [3.2, 3.1, 3.2, 3.1, 3.3], "moment_of_the_cell_muB": 16.0, "highest_filled_and_lowest_empty_level_on_the_mesh_from_the_vacuum_eV": [-3.98, -3.43], "binding_within_the_cluster_lifted_off_and_frozen_eV": 9.0, "binding_of_that_frozen_cluster_to_the_slab_eV": 6.57, "distance_to_its_periodic_image_ang": 7.9, "atoms_from_its_middle_ang": ["Fe -1.42 1.77 -0.47", "Fe -0.58 -0.16 0.58", "Fe 0.90 1.60 0.02", "Fe -0.40 -2.41 -0.19", "Fe 1.50 -0.80 0.06"], "nearest_slab_atoms_ang": ["O -1.72 -3.52 -1.07", "O -1.21 3.61 -1.09", "O 1.99 -1.04 -1.84", "O -1.39 1.31 -2.53", "O 1.77 2.91 -1.43", "Hf -0.01 2.88 -2.65", "Hf -0.21 -0.52 -2.33", "Hf -3.35 0.61 -2.24", "O 0.28 -2.54 -3.02", "Hf 2.95 0.94 -1.96", "O -3.91 2.79 -1.64", "O 1.11 -4.61 -1.57", "O -2.16 -1.14 -2.39", "Hf -0.70 -4.48 -2.62", "O 1.08 1.05 -3.19", "O 4.49 0.06 -1.08", "Hf 2.34 -3.06 -2.26"]}, "heaped": {"shape": "three-dimensional", "raised_atoms": 1, "distances_between_neighbours_ang": [2.26, 2.26, 2.31, 2.4, 2.4, 2.4, 2.43, 2.58, 2.89], "each_atom's_nearest_in_the_slab_ang": ["O 3.95", "O 1.94", "O 2.01, O 2.18", "O 1.96", "O 2.07"], "heights_over_the_clean_slab's_highest_atom_but_H_ang": [2.55, 0.99, 0.68, 1.24, 0.97], "largest_move_of_a_slab_atom_but_H_ang": 0.34, "bader_charge_e": 0.67, "atoms'_Hirshfeld_moments_muB": [2.9, 2.5, 2.8, 3.1, 3.1], "moment_of_the_cell_muB": 14.0, "highest_filled_and_lowest_empty_level_on_the_mesh_from_the_vacuum_eV": [-3.74, -3.01], "binding_within_the_cluster_lifted_off_and_frozen_eV": 10.52, "binding_of_that_frozen_cluster_to_the_slab_eV": 5.32, "distance_to_its_periodic_image_ang": 9.3, "atoms_from_its_middle_ang": ["Fe -0.17 -0.02 1.27", "Fe 1.17 -0.95 -0.30", "Fe -0.96 0.98 -0.61", "Fe 1.35 1.34 -0.05", "Fe -1.38 -1.36 -0.32"], "nearest_slab_atoms_ang": ["O 2.10 -1.74 -1.80", "O 1.99 2.33 -1.62", "O -1.04 2.88 -1.27", "O -1.87 -1.74 -2.29", "O -1.14 0.65 -2.75", "Hf 0.09 -1.15 -2.64", "Hf 0.19 2.24 -2.82", "Hf 3.19 0.28 -2.08", "Hf -3.14 0.02 -2.41", "O -1.61 -4.21 -1.28", "O -3.70 2.10 -1.84", "O -4.28 -1.59 -1.75", "Hf -3.18 -3.42 -2.22", "O 1.35 0.41 -3.40"]}}, "lone_adatom": {"binding_against_the_free_atom_eV": {"r²SCAN+rVV10": 2.05, "PBEsol": 2.11, "rev-vdW-DF2": 1.77}, "in_r²SCAN+rVV10": {"each_atom's_nearest_in_the_slab_ang": ["O 1.89"], "heights_over_the_clean_slab's_highest_atom_but_H_ang": [1.02], "largest_move_of_a_slab_atom_but_H_ang": 0.35, "bader_charge_e": 0.19, "atoms'_Hirshfeld_moments_muB": [3.8], "moment_of_the_cell_muB": 4.0, "highest_filled_and_lowest_empty_level_on_the_mesh_from_the_vacuum_eV": [-4.47, -2.74]}}, "free_atom's_unpaired_electrons": {"r²SCAN+rVV10": 4.0, "PBEsol": 4.0, "rev-vdW-DF2": 4.0, "HSE06+D3(BJ)": 4.0}, "bulk_metal_cohesive_energy_eV": {"r²SCAN+rVV10": 4.88, "PBEsol": 5.66, "rev-vdW-DF2": 5.03}, "clean_slab_in_r²SCAN+rVV10": {"band_edges_from_the_vacuum_on_a_2x2_mesh_through_Gamma_eV": [-6.84, -2.35]}, "other_runs": "Those of the lone adatom, the clean slab and the other references are in this pair's record of two atoms, and each smaller cluster's in its own.", "notes_on_the_results": {"doubts": ["With 1 Fe a reacted structure lies lower in r²SCAN+rVV10, so the intact ones that the energies use are only metastable.", "The program questioned the state or energy of the flat cluster of 4 in HSE06+D3(BJ) (dispersion_reference_change)."]}, "run_times": ["relaxations with a learned potential, and not DFT, 5 runs (113 atoms): 2 to 13 s each on one shared H100.", "search for a cluster's structures on the learned potential PET-MAD-S v1.6.0 (113 atoms): 730 s on 8 vCPUs (Intel Xeon).", "search for a cluster's structures on the learned potential PET-OMat-S v1.0.0 (113 atoms): 745 s on 8 vCPUs (AMD EPYC).", "r²SCAN+rVV10 points of a first look at a cluster, in the DFT code, 9 runs (113 atoms): 363 to 638 s each on 8 vCPUs (AMD EPYC 9755, Intel Xeon).", "r²SCAN+rVV10 points of a first look at a cluster (first steps chosen on PET-MAD-S v1.6.0, corrected to them), in the DFT code, 7 runs (113 atoms): 379 to 1,058 s each on 8 vCPUs (AMD EPYC 9755, Intel Xeon).", "r²SCAN+rVV10 points of a first look at a cluster (first steps chosen on PET-OMat-S v1.0.0, corrected to them), in the DFT code, 8 runs (113 atoms): 462 to 1,486 s each on 8 vCPUs (AMD EPYC, AMD EPYC 9755, Intel Xeon).", "r²SCAN+rVV10 points that relax a cluster, in the DFT code, 2 runs (113 atoms): 567 to 1,112 s each on 8 vCPUs (AMD EPYC 9755).", "r²SCAN+rVV10 points that relax a cluster (first steps chosen on PET-MAD-S v1.6.0, corrected to them), in the DFT code, 3 runs (113 atoms): 630 to 2,973 s each on 8 vCPUs (Intel Xeon).", "r²SCAN+rVV10 points that relax a cluster (first steps chosen on PET-OMat-S v1.0.0, corrected to them), in the DFT code, 3 runs (113 atoms): 625 to 2,665 s each on 8 vCPUs (AMD EPYC, Intel Xeon).", "r²SCAN+rVV10 points that relax a cluster, with the search for lower states (first steps chosen on PET-OMat-S v1.0.0, corrected to them), in the DFT code (113 atoms): 3,601 s on 16 vCPUs (Intel Xeon).", "r²SCAN+rVV10 points that relax a cluster, with the search for lower states, in the DFT code (113 atoms): 4,301 s on 16 vCPUs (Intel Xeon).", "PBEsol points that relax a cluster, with the search for lower states (first steps chosen on PET-OMat-S v1.0.0, corrected to them), in the DFT code (113 atoms): 6,282 s on 16 vCPUs (Intel Xeon).", "rev-vdW-DF2 points that relax a cluster, with the search for lower states (first steps chosen on PET-OMat-S v1.0.0, corrected to them), in the DFT code (113 atoms): 2,451 s on 16 vCPUs (AMD EPYC).", "r²SCAN+rVV10 single points of a cluster lifted off its slab, with the search for lower states, in the DFT code, 2 runs (5 atoms): 417 to 1,205 s each on 8 vCPUs (AMD EPYC, Intel Xeon).", "PBEsol points that relax a cluster, with the search for lower states, in the DFT code (113 atoms): 1,746 s on 16 vCPUs (Intel Xeon 6975P-C).", "rev-vdW-DF2 points that relax a cluster, with the search for lower states, in the DFT code (113 atoms): 1,205 s on 16 vCPUs (AMD EPYC)."]}